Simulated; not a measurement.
{"formula": "Ba3HfF10", "space_group": "Cmcm", "property": "phonon spectrum", "method": {"name": "harmonic phonons by finite displacements in r²SCAN", "program": "The DFT code for the forces and phonopy 4.13 for the interpolation, with our own scripts for the force constants and sums", "known_error": "In our tests of r²SCAN on insulators without moments, the highest optical frequency at Γ, without any longitudinal shift, was typically 1.3% from the measured one (91 crystals) and the entropy at 298 K 1.2% (62), with nine in ten within about 6 and 4%, but one soft polar mode was 30% too low."}, "notes": ["The force constants are from frozen waves at 6 distinct wavevectors, on a superlattice that is at least 12 Å across.", "The LO–TO splitting is from Born charges and ε∞ found by perturbation theory with r²SCAN.", "The optical frequencies at Γ are without the shift of the longitudinal modes.", "The sums over the modes are given whether or not the crystal survives to each temperature, and leave out anharmonicity and thermal expansion.", "An instability between the calculated wavevectors could be missed, as could a weak one to a uniform strain.", "The Debye temperature is that of a Debye spectrum with the same mean frequency, and can lie far from the usual one, which rests on the sound waves.", "The dispersion's lines are in the reciprocal axes of the conventional cell, and run from Γ up to the wave that doubles the primitive cell. A point with * is interpolated, which is least sure for the lowest branches, and can make a real mode imaginary. At ζ = 0 the longitudinal modes have their shift for that direction.", "Wavevectors q are in the reciprocal axes of the conventional cell. After ≡ comes the shortest equivalent one.", "The values leave out spin–orbit coupling.", "The remaining notes are on the crystal's structure and ground state.", "The gap of a halide in r²SCAN is typically 25 to 35% too narrow, by our tests."], "structure": {"cell": {"a": 10.964, "b": 13.302, "c": 6.084}, "sites": [["Ba", "4c", 0, 0.1117, 0.25], ["Ba", "8g", 0.2133, 0.3884, 0.25], ["Hf", "4c", 0, 0.68, 0.25], ["F", "8e", 0.1387, 0, 0], ["F", "8f", 0, 0.3976, 0.0394], ["F", "8g", 0.1621, 0.5961, 0.25], ["F", "16h", 0.1165, 0.2315, 0.5412]], "relaxed_in": "r²SCAN", "starting_structure": "a guess, made by putting other elements into another crystal's structure, and relaxing or resizing it with learned potentials"}, "values": {"has_imaginary_modes": false, "highest_frequency_cm-1": 548, "optical_frequencies_at_gamma_cm-1": [39, 43, 52, 67, 67, 69, 75, 80, 82, 85, 88, 89, 94, 97, 104, 108, 110, 111, 118, 120, 122, 130, 135, 136, 138, 139, 142, 143, 149, 152, 164, 176, 181, 209, 216, 217, 221, 221, 223, 224, 231, 232, 236, 242, 245, 251, 252, 256, 265, 268, 280, 281, 282, 285, 289, 294, 295, 295, 310, 311, 321, 332, 353, 353, 360, 369, 370, 370, 374, 375, 376, 376, 379, 402, 404, 417, 422, 428, 434, 542, 544], "highest_longitudinal_frequency_at_gamma_cm-1": 548, "frequencies_at_zone_boundary_cm-1": {"q = (1, 0, 0) ≡ (0, 1, 0)": [26, 45, 48, 50, 56, 56, 64, 64, 66, 69, 75, 84, 86, 86, 92, 95, 101, 105, 106, 112, 112, 115, 121, 131, 132, 132, 138, 139, 139, 144, 144, 146, 148, 160, 171, 179, 206, 207, 210, 222, 226, 228, 228, 231, 237, 241, 243, 246, 252, 266, 271, 272, 275, 284, 284, 286, 287, 293, 297, 298, 307, 308, 318, 325, 332, 343, 350, 354, 360, 368, 368, 373, 377, 378, 384, 395, 404, 415, 427, 435, 436, 447, 544, 545], "q = (1/2, 1/2, 0)": [32, 35, 36, 42, 42, 62, 64, 64, 72, 76, 76, 85, 86, 87, 91, 93, 94, 96, 110, 113, 116, 122, 124, 127, 132, 132, 136, 137, 137, 143, 145, 149, 152, 162, 172, 181, 207, 212, 216, 218, 222, 223, 236, 236, 236, 239, 247, 247, 248, 257, 264, 269, 278, 279, 281, 285, 286, 291, 294, 297, 303, 319, 324, 325, 341, 349, 357, 361, 362, 364, 366, 373, 376, 377, 385, 387, 409, 413, 428, 430, 435, 442, 542, 545], "q = (1, 0, 1/2)": [41, 41, 62, 62, 67, 67, 70, 70, 72, 72, 80, 80, 87, 87, 98, 98, 101, 101, 112, 112, 114, 114, 127, 127, 129, 129, 140, 140, 144, 144, 148, 148, 150, 150, 204, 204, 210, 210, 214, 214, 224, 224, 242, 242, 243, 243, 247, 247, 248, 248, 261, 261, 269, 269, 283, 283, 297, 297, 309, 309, 312, 312, 323, 323, 324, 324, 341, 341, 354, 354, 372, 372, 380, 380, 387, 387, 389, 389, 413, 413, 502, 502, 526, 526], "q = (0, 0, 1/2)": [47, 47, 52, 52, 63, 63, 66, 66, 68, 68, 79, 79, 90, 90, 98, 98, 103, 103, 109, 109, 119, 119, 123, 123, 127, 127, 135, 135, 144, 144, 150, 150, 157, 157, 203, 203, 214, 214, 216, 216, 221, 221, 241, 241, 244, 244, 246, 246, 249, 249, 257, 257, 269, 269, 283, 283, 292, 292, 312, 312, 313, 313, 329, 329, 330, 330, 348, 348, 354, 354, 368, 368, 380, 380, 384, 384, 389, 389, 404, 404, 506, 506, 526, 526], "q = (1/2, 1/2, 1/2)": [52, 52, 55, 55, 64, 64, 71, 71, 72, 72, 81, 81, 85, 85, 94, 94, 102, 102, 113, 113, 116, 116, 127, 127, 128, 128, 133, 133, 144, 144, 153, 153, 156, 156, 203, 203, 212, 212, 217, 217, 220, 220, 240, 240, 242, 242, 247, 247, 251, 251, 259, 259, 266, 266, 287, 287, 297, 297, 301, 301, 315, 315, 322, 322, 339, 339, 343, 343, 356, 356, 368, 368, 372, 372, 382, 382, 390, 390, 415, 415, 503, 503, 526, 526]}, "dispersion_cm-1": {"(ζ, 0, 0)": {"ζ = 0": [0, 0, 0, 39, 43, 52, 67, 67, 69, 75, 80, 82, 85, 88, 89, 94, 97, 104, 108, 110, 112, 118, 120, 130, 132, 135, 136, 138, 139, 142, 143, 149, 159, 164, 176, 181, 209, 216, 217, 221, 221, 224, 231, 232, 235, 242, 245, 251, 251, 251, 256, 265, 268, 280, 281, 285, 289, 294, 295, 295, 310, 311, 321, 332, 346, 353, 353, 367, 369, 370, 374, 375, 376, 376, 379, 380, 402, 417, 422, 428, 434, 448, 542, 544], "ζ = 1/2*": [25, 33, 37, 48, 54, 55, 57, 64, 69, 69, 76, 86, 87, 87, 90, 93, 103, 106, 106, 107, 110, 122, 127, 128, 132, 133, 135, 136, 137, 144, 146, 149, 152, 164, 172, 180, 207, 211, 213, 217, 223, 225, 229, 235, 238, 244, 244, 246, 249, 264, 265, 267, 269, 277, 285, 287, 288, 293, 296, 296, 298, 320, 326, 330, 333, 347, 360, 361, 362, 363, 364, 374, 377, 379, 385, 390, 405, 415, 428, 431, 435, 444, 543, 545], "ζ = 1": [26, 45, 48, 50, 56, 56, 64, 64, 66, 69, 75, 84, 86, 86, 92, 95, 101, 105, 106, 112, 112, 115, 121, 131, 132, 132, 138, 139, 139, 144, 144, 146, 148, 160, 171, 179, 206, 207, 210, 222, 226, 228, 228, 231, 237, 241, 243, 246, 252, 266, 271, 272, 275, 284, 284, 286, 287, 293, 297, 298, 307, 308, 318, 325, 332, 343, 350, 354, 360, 368, 368, 373, 377, 378, 384, 395, 404, 415, 427, 435, 436, 447, 544, 545]}, "(0, ζ, 0)": {"ζ = 0": [0, 0, 0, 39, 43, 52, 67, 67, 69, 75, 80, 82, 85, 88, 89, 94, 104, 108, 110, 111, 114, 118, 120, 122, 130, 135, 136, 139, 139, 142, 143, 149, 152, 164, 176, 181, 209, 217, 221, 221, 223, 224, 231, 232, 236, 242, 245, 251, 251, 251, 265, 268, 275, 280, 282, 285, 289, 294, 295, 295, 303, 311, 321, 332, 335, 353, 353, 360, 369, 370, 372, 374, 375, 376, 376, 395, 402, 404, 422, 428, 434, 445, 542, 548], "ζ = 1/2*": [25, 28, 42, 43, 50, 58, 63, 65, 66, 68, 74, 79, 88, 93, 94, 95, 99, 106, 107, 110, 112, 119, 121, 126, 131, 136, 136, 139, 140, 140, 143, 148, 151, 161, 174, 180, 206, 212, 215, 222, 225, 227, 232, 233, 234, 240, 242, 249, 252, 264, 265, 269, 278, 280, 283, 285, 286, 293, 295, 297, 308, 309, 319, 331, 332, 349, 353, 354, 360, 369, 370, 373, 377, 378, 382, 396, 403, 418, 423, 428, 435, 445, 542, 547], "ζ = 1": [26, 45, 48, 50, 56, 56, 64, 64, 66, 69, 75, 84, 86, 86, 92, 95, 101, 105, 106, 112, 112, 115, 121, 131, 132, 132, 138, 139, 139, 144, 144, 146, 148, 160, 171, 179, 206, 207, 210, 222, 226, 228, 228, 231, 237, 241, 243, 246, 252, 266, 271, 272, 275, 284, 284, 286, 287, 293, 297, 298, 307, 308, 318, 325, 332, 343, 350, 354, 360, 368, 368, 373, 377, 378, 384, 395, 404, 415, 427, 435, 436, 447, 544, 545]}, "(0, 0, ζ)": {"ζ = 0": [0, 0, 0, 39, 49, 52, 67, 67, 69, 75, 80, 82, 88, 89, 94, 95, 97, 104, 108, 111, 118, 120, 121, 122, 130, 135, 136, 138, 139, 142, 143, 149, 152, 164, 176, 200, 209, 216, 217, 221, 221, 223, 228, 231, 236, 242, 245, 248, 251, 251, 256, 265, 280, 281, 282, 285, 287, 294, 295, 295, 310, 311, 321, 328, 332, 353, 356, 360, 369, 370, 370, 374, 375, 376, 376, 379, 402, 404, 417, 422, 434, 485, 542, 544], "ζ = 1/4*": [30, 30, 46, 49, 51, 57, 65, 68, 74, 76, 78, 80, 82, 90, 92, 98, 100, 109, 111, 115, 118, 118, 122, 122, 124, 128, 135, 138, 141, 142, 152, 152, 153, 154, 184, 207, 210, 216, 217, 219, 220, 224, 233, 233, 240, 244, 249, 249, 249, 251, 260, 262, 268, 274, 282, 285, 289, 298, 301, 303, 313, 317, 317, 330, 334, 346, 348, 358, 360, 360, 361, 371, 377, 377, 385, 386, 395, 403, 405, 406, 472, 498, 536, 538], "ζ = 1/2": [47, 47, 52, 52, 63, 63, 66, 66, 68, 68, 79, 79, 90, 90, 98, 98, 103, 103, 109, 109, 119, 119, 123, 123, 127, 127, 135, 135, 144, 144, 150, 150, 157, 157, 203, 203, 214, 214, 216, 216, 221, 221, 241, 241, 244, 244, 246, 246, 249, 249, 257, 257, 269, 269, 283, 283, 292, 292, 312, 312, 313, 313, 329, 329, 330, 330, 348, 348, 354, 354, 368, 368, 380, 380, 384, 384, 389, 389, 404, 404, 506, 506, 526, 526]}}, "density_of_states": {"bin_width_cm-1": 40, "percent_of_modes": [1, 12, 13, 14, 2, 10, 12, 10, 8, 10, 3, 1, 1, 2]}, "mean_frequency_cm-1": 228, "mean_frequency_by_element_cm-1": {"Ba": 103, "Hf": 171, "F": 271}, "debye_temperature_of_the_mean_frequency_K": 438, "widest_gap_cm-1": 19, "branch_groups": [{"branches": 34, "range_cm-1": [0, 164], "kinetic_energy_percent": {"Ba": 50, "F": 39, "Hf": 11}}, {"branches": 48, "range_cm-1": [171, 507], "kinetic_energy_percent": {"F": 93}}, {"branches": 2, "range_cm-1": [526, 548], "kinetic_energy_percent": {"F": 98}}], "zero_point_energy_meV_per_atom": 42.4, "vibrational_free_energy_meV_per_atom": {"50 K": 42, "100 K": 39, "200 K": 23, "298 K": -2, "600 K": -121, "1000 K": -336}, "vibrational_entropy_J_per_K_mol_atoms": {"50 K": 3.2, "100 K": 9.3, "200 K": 20.5, "298 K": 28.8, "600 K": 45.1, "1000 K": 57.6}, "isochoric_heat_capacity_J_per_K_mol_atoms": {"50 K": 5.8, "100 K": 12.3, "200 K": 19.5, "298 K": 22.1, "600 K": 24.2, "1000 K": 24.7}, "isochoric_specific_heat_at_298_K_J_per_g_K": 0.396, "mean_on_site_force_constant_N_per_m": {"Ba": 108, "Hf": 459, "F": 97}, "rms_displacement_along_one_axis_at_298_K_Å": {"Ba": 0.099, "Hf": 0.078, "F": 0.127}, "rms_displacement_along_one_axis_at_0_K_Å": {"Ba": 0.038, "Hf": 0.03, "F": 0.066}, "rms_displacement_by_axis_at_298_K_Å": {"Ba": {"a": 0.094, "b": 0.095, "c": 0.108}, "Hf": {"a": 0.077, "b": 0.082, "c": 0.076}, "F": {"a": 0.113, "b": 0.135, "c": 0.132}}}, "ground_state": {"method": "r²SCAN", "program": "dft", "energy_above_hull_meV_per_atom": 4, "magnetic_order": "none"}, "notes_on_the_results": {"notes": ["The zone's boundary is listed only where a wave doubles the cell. The softest mode there has 78% of its kinetic energy on F and 20% on Ba. F moves furthest."]}, "run_times": {"this_property": ["r²SCAN single point (28 atoms, 32 k-points): 32 s on 4 vCPUs (AMD EPYC).", "r²SCAN single point, 108 runs: from 11 s (28 atoms, 32 k-points) to 39 s (56 atoms, 16 k-points) on 16 vCPUs, summing to 39 min.", "r²SCAN DFPT permittivity and Born charges with their ground state (28 atoms, 24 k-points, further k-points of its own for the field's response): 18 s on 16 vCPUs (AMD EPYC).", "phonopy, phonon spectrum and thermal properties from given force constants (28 atoms): 12 s on 4 vCPUs (Intel Xeon).", "phonopy, phonon density of states from given force constants (28 atoms): 2 s on 4 vCPUs (Intel Xeon).", "phonopy, phonon dispersion from given force constants (28 atoms): 2 s on 4 vCPUs (Intel Xeon).", "Together these used 10 vCPU-hours."]}}